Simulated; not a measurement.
{"series": "Adsorption of the hydrides of Si, P, S and Cl on GaN(0001), with H on three in four of the top Ga atoms", "what_changes": "the element", "about": "These values are gathered from the members' own records, and the series may have further members that aren't given here. A pair of members is compared in the methods that have both. The methods disagree on it if two put it in opposite orders, each by more than any stated margin, and it's otherwise too close to tell if one is within that margin. Signs are counted likewise. A percentage is null where the mean size is within the margin. Agreement between methods doesn't show that they're right.", "quantities": [{"quantity": "adsorption energy, in eV", "methods_and_checks": ["Plane-wave PAW DFT, with one adsorbate in a periodic slab's cell. A learned potential proposed the poses, r²SCAN+rVV10 relaxed the best, and the other functionals took its lowest structure, which they relaxed again on metals and left as it was elsewhere, so another form may be lower in them. Each value is for the lowest structure found in which the adsorbate stays whole, counted from the clean slab and the free adsorbate, and is negative for binding. A member that reacted in every start, or in effect in its lowest structure, is missing. Reactions weren't searched for and no barrier was calculated, so a member with no remark on a lower product may be only metastable too. Members can also differ in their cell, as each one's coverage shows, and unlike surfaces in their slab's thickness and in how fully they're ended."], "members": [{"member": "SiH4", "note": "1.0 per nm²; H partly bonded to the surface's Ga at 1.88 Å; its class is unchecked against measurements", "r²SCAN+rVV10": -0.62, "rev-vdW-DF2": -0.54, "RPBE-D3": -0.51, "HSE06-D3": -0.7, "ωB97M-V": -0.64}, {"member": "PH3", "note": "1.0 per nm²; P bonded to the surface's Ga at 2.47 Å; its class is unchecked against measurements", "r²SCAN+rVV10": -1.34, "rev-vdW-DF2": -1.15, "RPBE-D3": -1.16, "HSE06-D3": -1.46, "ωB97M-V": -1.33}, {"member": "H2S", "note": "1.0 per nm²; S bonded to the surface's Ga at 2.46 Å; its class is unchecked against measurements", "r²SCAN+rVV10": -1.27, "rev-vdW-DF2": -1.12, "RPBE-D3": -1.14, "HSE06-D3": -1.34, "ωB97M-V": -1.24}, {"member": "HCl", "note": "1.0 per nm²; no bond to the surface; the search also met a lower product of a reaction, at -1.46 eV in r²SCAN+rVV10; its class is unchecked against measurements", "r²SCAN+rVV10": -0.13, "rev-vdW-DF2": -0.13, "RPBE-D3": -0.15, "HSE06-D3": -0.18, "ωB97M-V": -0.12}], "agreement": {"margin": 0.05, "all methods": {"on_each_member's_sign": {"agree": 4, "disagree": 0}, "on_each_pair's_order": {"agree": 5, "disagree": 0, "too_close_to_tell": 1}}, "rev-vdW-DF2 against r²SCAN+rVV10": {"on_each_member's_sign": {"agree": 4, "disagree": 0}, "on_each_pair's_order": {"agree": 5, "disagree": 0, "too_close_to_tell": 1}, "mean_difference": 0.105, "mean_absolute_difference_as_percent_of_the_mean_size": 12.5, "mean_absolute_difference_in_changes_between_members_as_percent_of_their_mean_size": 15.0}, "RPBE-D3 against r²SCAN+rVV10": {"on_each_member's_sign": {"agree": 4, "disagree": 0}, "on_each_pair's_order": {"agree": 5, "disagree": 0, "too_close_to_tell": 1}, "mean_difference": 0.1, "mean_absolute_difference_as_percent_of_the_mean_size": 13.1, "mean_absolute_difference_in_changes_between_members_as_percent_of_their_mean_size": 14.5}, "HSE06-D3 against r²SCAN+rVV10": {"on_each_member's_sign": {"agree": 4, "disagree": 0}, "on_each_pair's_order": {"agree": 6, "disagree": 0}, "mean_difference": -0.08, "mean_absolute_difference_as_percent_of_the_mean_size": 9.5, "mean_absolute_difference_in_changes_between_members_as_percent_of_their_mean_size": 5.1}, "ωB97M-V against r²SCAN+rVV10": {"on_each_member's_sign": {"agree": 4, "disagree": 0}, "on_each_pair's_order": {"agree": 6, "disagree": 0}, "mean_difference": 0.0075, "mean_absolute_difference_as_percent_of_the_mean_size": 2.1, "mean_absolute_difference_in_changes_between_members_as_percent_of_their_mean_size": 3.5}}}]}